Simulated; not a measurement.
{"film": "amorphous In–Zn oxide (In:Zn = 1:1)", "defect": "an oxygen vacancy", "series": "Oxygen vacancies in amorphous In–Zn oxide (In:Zn = 1:1), from site to site", "method": "Plane-wave PAW DFT in our DFT code, at the one k-point (¼, ¼, ¼) and at the film's own fixed lattice. r²SCAN found the structures, with the middle of a smooth cutoff at 330 eV in the searches and then at 540 eV. HSE06, DD-PBE0 and HISS are single points at those structures, at 510 eV. DD-PBE0 has 1/ε∞ = 0.248 of exact exchange, by the film's calculated ε∞, and HISS is a double range-separated hybrid. An even number of electrons was relaxed without spin, and then tested for a lower magnetic state in r²SCAN, but in the hybrids only at saddles with a narrow gap. \"HSE06, relaxed\" is no single point, but has each structure converged again in HSE06. At each charge DFT relaxed starting structures about the site, and for a full shell that stayed there a learned potential proposed more. The lowest form at the site was taken, which needn't be the lowest in the cell. Where hops were searched, it then settled, step by step, into any lower minimum that it reaches with its electrons kept, either over less than 0.2 eV or, if that minimum is no hop away, by a way no higher than its lowest hop. Values are for the settled form unless they say otherwise. A vacancy lies at that O site of the perfect film which is left over when all O are matched to those by the least movement, so it can move while trapped electrons stay on some of the same metals. An ionised one often settles at another site, and its main level then includes that move. Annealing, which wasn't done, would let an ionised one find lower sites and the glass close up further about it, and so raise its levels. A hop moves an O or H by over 1.5 Å to another site, or changes what an H is bonded to. It keeps any trapped electrons at every minimum and saddle on its way, and in r²SCAN has a barrier back of at least 0.15 eV. Its barrier is r²SCAN's highest saddle over the start, with no zero-point energy or correction for images. Where it has several, those within 0.1 eV of that one were tested too, and some lower ones, as where its prefactor is large. Its rate adds the waiting time over any of them that lengthens the wait by a quarter or more in some method. An untested one may still be the slowest. A rate is along that one way, and counts no time in any minimum but the start. A hop's end may fall further. A single hop may be undone, so these aren't the activation energies of diffusion. Climbing-image nudged elastic bands (NEBs) ran towards the likeliest neighbouring minima. A saddle was sought at each hump, and any that converged was relaxed down both sides, until saddles, or NEBs with no hump, joined the two ends, or a few rounds had run. The lowest hops found are given, with each sort of end in turn. Rates are from harmonic transition-state theory with quantum modes and no thermal expansion, times Skodje and Truhlar's tunnelling factor for a parabolic barrier. A prefactor is one saddle's rate divided by exp(−barrier/kT), so it includes the zero-point energy, which the barrier leaves out. Every method's rate has r²SCAN's prefactor, in which any other mode within 15 cm⁻¹ of zero counts as 15. The modes are the whole cell's, at the lower cutoff. Structures and charges are r²SCAN's. In, Ga and Zn count as bonded to O within 2.65, 2.35 and 2.5 Å, and to H within 2.45, 2.2 and 2.25. A bond to O is broken or made if it passes that by 0.15 Å on both sides. Coordinates are in Å from the O, the vacant site, the H or the middle of two H.", "film's_making": "The film is modelled by 7 cubic, periodic and stoichiometric cells of 162 atoms, with no surface and no hydrogen of their own. A learned potential cooled each from a melt, at 10 K/ps from 1,900 to 700 K, at no pressure. 5 more of this film's cells were dropped for beginning to crystallise. r²SCAN relaxed the cells to zero pressure, though a cube keeps a shear stress of about 1 GPa, and aged them: it put a vacancy (neutral, and +2) or a proton at each O, or a hydride beside each metal atom, relaxed, undid that and relaxed again, and kept any form that was over 0.04 eV lower with no O–O or metal–metal bond. A wider search can still find lower ones. A sputtered or ALD film isn't made so, and its structure may differ.", "known_errors": "At 34 sites r²SCAN's search was repeated with twice the effort and another seed. Of their 50 lowest barriers, 37 stayed within 0.05 eV. The rest moved by a median of 24%, and three several-fold, mostly as the defect began in another form. At the full cutoff and with opposite finite differences, 12 hops' r²SCAN prefactors moved by 0.08 of a decade (root mean square; 20%), but the harmonic approximation itself wasn't tested. Converged again in cells eight times as large, in r²SCAN at the lower cutoff, 61 barriers moved by 0.10 eV (root mean square; 12% of their mean), and most where the defect rearranges the film widely. Nine more had saddles whose filled level lay over r²SCAN's conduction edge or within 0.3 eV of it, and at least four of those ionised. Even with their electrons kept at the defect, the nine fell by 25% on average (17% in HSE06 at those structures), and two by over 75%. At the same structures, 31 r²SCAN barriers differed in VASP by 0.05 eV (root mean square; 6%). Against the RPA at the same structures, 36 barriers of defects with H were on average 12% lower in r²SCAN, and 7 to 8% in HSE06 and DD-PBE0, while HISS's scattered by 12%. For 24 of bare vacancies, the root mean square difference was 5% in HSE06 and DD-PBE0, 10% in r²SCAN and 14% in HISS. ", "lab_check": "We found no measured barrier or rate that is known to be this defect's, so these values are unchecked. Models of films' anneals and transistors' drift that were built on like calculations have missed their tests against measurements.", "cell": {"atoms": "In36 Zn36 O90", "side_Å": 12.76, "film's_density_g/cm³": 6.32}, "site": "cell 4, site 139 (In2Zn3), an O that was chosen at random, apart from its cell's others", "charges": [{"charge": "+2", "start": {"vacant_O_site_in_the_perfect_film,_which_isn't_the_chosen_one": {"its_metals_(and_how_many_O_each_has)": "Zn at 1.95 Å (4 O), Zn at 1.96 Å (4 O), Zn at 1.96 Å (4 O), In at 2.28 Å (6 O)", "Bader_charge_e": -1.26, "electron's_potential_energy_over_the_mean_at_O_eV": -0.25}}, "search": "19 relaxations at neighbouring places, 69 NEBs and 64 saddles", "hops": [{"hop": "the vacancy moves", "saddles_on_the_way": 1, "at_the_highest": "a rearrangement on the way", "film's_change": {"furthest_move": "O by 2.60 Å", "move_over_0.5_Å": "4 O, 1 In and 2 Zn", "bonds_broken": "3 In–O and 6 Zn–O", "bonds_made": "1 In–O and 6 Zn–O"}, "saddle": {"its_unstable_mode_moves_most": "O", "atoms_within_3.5_Å_of_the_moving_O_xyz": "O 0.00 0.00 0.00; Zn 0.44 0.95 -1.59; Zn -1.01 1.40 0.88; In -0.04 -2.05 0.27; Zn -2.54 -0.62 -0.81; Zn 2.58 0.95 0.33; O -2.50 1.30 -0.54; O 2.23 0.35 -1.83; O -1.83 -2.67 -0.79; O -1.31 -2.34 2.00; O 1.50 -2.56 1.56; O -0.17 2.56 -2.22; O 2.05 1.98 1.92; O -2.22 1.11 2.40; O -0.57 3.27 0.99", "imaginary_wavenumber_cm⁻¹": 105}, "end": {"metals_about_the_emptied_site": "InZn3"}, "end_over_the_start_eV": {"r²SCAN": -0.59, "HSE06": -0.58, "DD-PBE0": -0.58, "HISS": -0.49, "HSE06, relaxed": -0.57}, "barrier's_range_across_methods": {"eV": 0.1, "percent_of_their_mean": 27}, "zero-point_change_eV": -0.03, "rates": {"100 °C": {"prefactor_THz": 37.0, "log10_of_the_rate_per_second": {"r²SCAN": 9.1, "HSE06": 8.5, "DD-PBE0": 8.5, "HISS": 7.6, "HSE06, relaxed": 8.2}, "range_in_decades": 1.4}, "250 °C": {"prefactor_THz": 35.0, "log10_of_the_rate_per_second": {"r²SCAN": 10.3, "HSE06": 9.9, "DD-PBE0": 9.9, "HISS": 9.3, "HSE06, relaxed": 9.7}, "range_in_decades": 1.0}, "400 °C": {"prefactor_THz": 34.0, "log10_of_the_rate_per_second": {"r²SCAN": 11.0, "HSE06": 10.7, "DD-PBE0": 10.7, "HISS": 10.2, "HSE06, relaxed": 10.6}, "range_in_decades": 0.8}}}, {"hop": "the vacancy moves", "saddles_on_the_way": 3, "film's_change": {"furthest_move": "O by 2.88 Å", "move_over_0.5_Å": "4 O and 3 Zn", "bonds_broken": "4 In–O and 5 Zn–O", "bonds_made": "2 In–O and 7 Zn–O"}, "saddle": {"its_unstable_mode_moves_most": "O", "moving_O's_metals": "Zn at 1.99 Å (4 O), In at 2.04 Å (5 O), Zn at 2.11 Å (4 O)", "imaginary_wavenumber_cm⁻¹": 51}, "end": {"metals_about_the_emptied_site": "In2Zn2"}, "end_over_the_start_eV": {"r²SCAN": -0.5, "HSE06": -0.41, "DD-PBE0": -0.41, "HISS": -0.27, "HSE06, relaxed": -0.4}, "barrier_eV": {"r²SCAN": 0.54, "HSE06": 0.63, "DD-PBE0": 0.63, "HISS": 0.78}, "barrier's_range_across_methods": {"eV": 0.24, "percent_of_their_mean": 37}, "zero-point_change_eV": -0.03, "rates": {"100 °C": {"prefactor_THz": 9.8, "log10_of_the_rate_per_second": {"r²SCAN": 5.7, "HSE06": 4.5, "DD-PBE0": 4.5, "HISS": 2.4}, "range_in_decades": 3.2}, "250 °C": {"prefactor_THz": 9.4, "log10_of_the_rate_per_second": {"r²SCAN": 7.8, "HSE06": 6.9, "DD-PBE0": 6.9, "HISS": 5.4}, "range_in_decades": 2.3}, "400 °C": {"prefactor_THz": 9.3, "log10_of_the_rate_per_second": {"r²SCAN": 8.9, "HSE06": 8.3, "DD-PBE0": 8.3, "HISS": 7.1}, "range_in_decades": 1.8}}, "notes": ["At the saddle, a run in relaxed HSE06 failed."]}, {"hop": "the vacancy moves", "saddles_on_the_way": 3, "film's_change": {"furthest_move": "O by 2.99 Å", "move_over_0.5_Å": "4 O, 1 Zn and 1 In", "bonds_broken": "4 In–O and 3 Zn–O", "bonds_made": "1 In–O and 7 Zn–O"}, "saddle": {"its_unstable_mode_moves_most": "O", "moving_O's_metals": "Zn at 2.05 Å (4 O), In at 2.13 Å (5 O), Zn at 2.22 Å (4 O)", "atoms_within_3.5_Å_of_the_moving_O_xyz": "O 0.00 0.00 0.00; Zn 2.05 -0.08 -0.06; In -0.89 1.82 -0.66; Zn -0.49 -1.49 1.57; Zn 0.47 1.13 2.41; In -0.93 -2.17 -1.41; O -1.83 -2.12 0.42; O 2.16 0.88 1.62; O 1.05 -1.49 2.63; Zn -3.24 -0.41 0.05; O -0.78 1.69 -2.77; O -2.93 1.34 -0.92; O 0.74 3.17 -0.84", "imaginary_wavenumber_cm⁻¹": 109}, "end": {"metals_about_the_emptied_site": "In3Zn"}, "end_over_the_start_eV": {"r²SCAN": 0.06, "HSE06": -0.02, "DD-PBE0": -0.02, "HISS": -0.08, "HSE06, relaxed": -0.01}, "barrier_eV": {"r²SCAN": 0.59, "HSE06": 0.63, "DD-PBE0": 0.63, "HISS": 0.78, "HSE06, relaxed": 0.65}, "barrier's_range_across_methods": {"eV": 0.19, "percent_of_their_mean": 29}, "zero-point_change_eV": -0.03, "rates": {"100 °C": {"prefactor_THz": 10.0, "log10_of_the_rate_per_second": {"r²SCAN": 5.1, "HSE06": 4.5, "DD-PBE0": 4.5, "HISS": 2.5, "HSE06, relaxed": 4.3}, "range_in_decades": 2.6}, "250 °C": {"prefactor_THz": 9.5, "log10_of_the_rate_per_second": {"r²SCAN": 7.3, "HSE06": 6.9, "DD-PBE0": 6.9, "HISS": 5.5, "HSE06, relaxed": 6.8}, "range_in_decades": 1.8}, "400 °C": {"prefactor_THz": 9.2, "log10_of_the_rate_per_second": {"r²SCAN": 8.6, "HSE06": 8.3, "DD-PBE0": 8.3, "HISS": 7.1, "HSE06, relaxed": 8.1}, "range_in_decades": 1.4}}}]}, {"charge": "0", "start": {"vacant_O_site_in_the_perfect_film": {"its_metals_(and_how_many_O_each_has)": "Zn at 1.95 Å (4 O), Zn at 2.06 Å (4 O), In at 2.14 Å (6 O), In at 2.47 Å (6 O), Zn at 2.50 Å (5 O)", "Bader_charge_e": -1.3, "electron's_potential_energy_over_the_mean_at_O_eV": -0.05}, "trapped_electrons": {"of_the_highest_filled_level": "Zn with 3 O has 18% (and gains 0.46 e), In with 5 O has 16% (and gains 0.55 e)", "closest_of_those_metals": "Zn–In at 2.71 Å, against 3.17 in the perfect film"}}, "search": "13 relaxations at neighbouring places, 13 NEBs and 13 saddles", "ionising": "It can give electrons to the conduction band. In r²SCAN the lowest such way found has its top 0.81 eV over the start. That is only an upper bound, and has no rate, since the band lies well over its true edge at this k-point. That way is lower than any hop that was found at this charge, so in r²SCAN it would probably ionise first.", "hops": [{"hop": "the vacancy moves", "saddles_on_the_way": 2, "at_the_highest": "a rearrangement on the way", "film's_change": {"furthest_move": "O by 3.74 Å", "move_over_0.5_Å": "2 O", "bonds_broken": "2 In–O and 2 Zn–O", "bonds_made": "2 In–O and 2 Zn–O"}, "saddle": {"its_unstable_mode_moves_most": "O", "moving_O's_metals": "In at 2.04 Å (5 O), In at 2.17 Å (6 O), Zn at 2.24 Å (4 O), Zn at 2.36 Å (4 O)", "imaginary_wavenumber_cm⁻¹": 163}, "end": {"trapped_electrons": {"of_the_highest_filled_level": "Zn with 3 O has 16% (and gains 0.43 e), In with 5 O has 10% (and gains 0.35 e)", "closest_of_those_metals": "Zn–In at 2.66 Å, against 2.93 in the perfect film"}, "metals_about_the_emptied_site": "In3Zn"}, "end_over_the_start_eV": {"r²SCAN": -0.03, "HSE06": -0.02, "DD-PBE0": 0.0, "HISS": 0.03, "HSE06, relaxed": -0.03}, "barrier's_range_across_methods": {"eV": 0.37, "percent_of_their_mean": 22}, "zero-point_change_eV": -0.02, "other_saddles_that_slow_it": [{"over_r²SCAN's_highest_eV": {"r²SCAN": -0.13, "HSE06": -0.35, "HISS": -0.72}, "imaginary_wavenumber_cm⁻¹": 43, "zero-point_change_eV": 0.05, "prefactor_THz": {"100 °C": 0.32, "400 °C": 0.51}}], "rates": {"100 °C": {"prefactor_THz": 39.0, "log10_of_the_rate_per_second": {"DD-PBE0": -9.0, "HISS": -12.3, "HSE06, relaxed": -8.4}, "range_in_decades": 3.9}, "250 °C": {"prefactor_THz": 39.0, "log10_of_the_rate_per_second": {"DD-PBE0": -2.5, "HISS": -4.9, "HSE06, relaxed": -2.1}, "range_in_decades": 2.8}, "400 °C": {"prefactor_THz": 39.0, "log10_of_the_rate_per_second": {"DD-PBE0": 1.0, "HISS": -0.7, "HSE06, relaxed": 1.3}, "range_in_decades": 2.1}}, "notes": ["At the saddle, in r²SCAN and HSE06, the highest filled level lies over the conduction edge or within 0.3 eV of it, so in a larger cell the band may take its electrons.", "At the end, in r²SCAN, the highest filled level lies over the conduction edge or within 0.3 eV of it, so in a larger cell the band may take its electrons.", "Its rates count the other saddle given too, while the barrier and the prefactor beside them are those of r²SCAN's highest alone. A height over it is from single points at both saddles, as the search left them, with spin tested only at a narrow gap. Relaxed HSE06 takes HSE06's."]}]}], "note_on_the_runs": "A run of rough relaxations has up to four, with the time of all and the steps of the longest.", "run_times": ["rough r²SCAN relaxations of a search, in our DFT code, 10 runs (161 atoms): 83 to 445 s each on 8 vCPUs (AMD EPYC).", "rough r²SCAN bands, with their saddles and descents, in our DFT code, 82 runs (161 atoms): 116 to 2,584 s each on 8 vCPUs (AMD EPYC, Intel Xeon).", "r²SCAN saddle search and single point, in our DFT code, 5 runs (161 atoms): 177 to 368 s each on 8 vCPUs (AMD EPYC).", "single points in HSE06, DD-PBE0, HISS, with the search for lower states, in our DFT code (161 atoms): 40 s on one H100.", "HSE06 saddle search and single point, in our DFT code (161 atoms): 38 s on one H100.", "r²SCAN relaxation and single point, in our DFT code, 4 runs (161 atoms): 225 to 253 s each on 8 vCPUs (AMD EPYC).", "single points in HSE06, DD-PBE0, HISS, with the search for lower states, in our DFT code, 7 runs (161 atoms): 35 to 94 s each on one H200.", "HSE06 relaxation and single point, in our DFT code, 4 runs (161 atoms): 19 to 29 s each on one H200.", "the whole cell's rough r²SCAN force constants, by finite differences, in our DFT code, 5 runs (161 atoms): 157 to 190 s each on one H200.", "the whole cell's rough r²SCAN force constants, by finite differences, in our DFT code, 3 runs (161 atoms): 174 to 224 s each on one H100.", "HSE06 saddle search and single point, in our DFT code, 2 runs (161 atoms): 27 to 33 s each on one H200.", "single points in r²SCAN, HSE06, DD-PBE0, HISS, with the search for lower states, in our DFT code, 6 runs (161 atoms): 46 to 117 s each on one H100."]}